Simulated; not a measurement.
{"formula": "Y3Rh9Sn3B2", "space_group": "P-62m", "property": "plasma frequency and Fermi velocity", "method": {"name": "r²SCAN", "program": "The DFT code and BoltzTraP2 26.3.1", "known_error": "In our tests on 28 metals, its plasma frequencies missed the measured ones by 13% in the median and were mostly too high, most of all in the magnets Fe and FeSn, at 1.7 and 2.6 times the measured."}, "notes": ["BoltzTraP2 interpolated the bands from 210 irreducible k-points. The sums over the Fermi surface are at 300 K, without spin–orbit coupling. The plasma frequency is Drude's, unscreened. All electrons are taken to have one mean free path λ, which isn't calculated. Correlations that make electrons heavier are left out."], "values": {"plasma_frequency_eV": 3.12, "rms_fermi_velocity_1e5_m_per_s": 4.44, "resistivity_times_mean_free_path_1e-16_ohm_m2": 23.5, "lowest_plasma_frequency_eV": 2.32, "highest_plasma_frequency_eV": 4.29, "resistivity_times_mean_free_path_along_best_axis_1e-16_ohm_m2": 12.3, "resistivity_times_mean_free_path_along_worst_axis_1e-16_ohm_m2": 43.0}, "structure": {"cell": {"a": 9.714, "c": 3.298}, "sites": [["Y", "3f", 0.4081, 0, 0], ["Rh", "3g", 0.1662, 0, 0.5], ["Rh", "6k", 0.1946, 0.7026, 0.5], ["Sn", "3f", 0.7541, 0, 0], ["B", "2c", "1/3", "2/3", 0]], "relaxed_in": "r²SCAN", "starting_structure": "a guess, made by putting other elements into another crystal's structure, and relaxing or resizing it with learned potentials"}, "ground_state": {"method": "r²SCAN", "program": "dft", "energy_above_hull_meV_per_atom": 0, "magnetic_order": "none"}, "notes_on_the_results": {"notes": ["The plasma frequency is 2.32 eV in the ab plane and 4.29 along c, with a root mean square of 3.12. On their own k-mesh, these sums have 0.30 states per eV and atom at the Fermi level.", "The resistivity times λ is 43.0 × 10⁻¹⁶ Ω m² in the ab plane and 12.3 along c, with a harmonic mean of 23.5."]}, "run_times": {"this_property": ["r²SCAN single point with band energies, 5 runs (17 atoms, 192 k-points): from 12 s (bands at 40 k-points) to 77 s (bands at 320 k-points) on 16 vCPUs, summing to 3.7 min.", "BoltzTraP2, band interpolation and Boltzmann transport, 3 runs (17 atoms, 9 bands): from 3 s (88 irreducible k-points) to 4 s (40 irreducible k-points) on 4 vCPUs (Intel Xeon), summing to 10 s.", "Together these used 59 vCPU-minutes."]}}